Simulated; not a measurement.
{"formula": "TaRhS4", "space_group": "Pmn2_1", "property": "orbital make-up of the electronic states", "method": {"name": "r²SCAN+rVV10, with Löwdin's projections of the states", "program": "our DFT code", "known_error": "In our tests on 61 crystals, our DFT code and VASP agreed within 0.05 eV on a centre and 1 point on a share nine times in ten, but another choice of orbitals often changes a share by 10 to 60% of itself, and typically moves a centre by 0.1 eV, or by 0.3 for an early metal's d and 0.7 for a metal's p."}, "notes": ["Our DFT code projects the states on free atoms' orbitals, made orthogonal by Löwdin's method, and our own script averages over energy, so counts and shares are approximate.", "A shell's centre is the mean energy of the middle 80% of its filled states, over all its element's atoms, and its marks are the means around their 10% and 90% points. Its count includes its share of the bonds, so a formally empty shell has one too.", "Energies are from the valence-band top, and states are counted down to −12 eV, or −17 for Ta 5d and S 3p. A shell may have gaps between its marks, so its centre is a mean and needn't be a level. Weight in a distant band can pull a mark far out, and the centre too.", "The shares of the highest filled and the lowest empty state are means over any states that are degenerate with them. Those within 0.3 eV can differ, since a flatter band nearby can outweigh that state.", "The rest of the states lies in shells that aren't named, such as most elements' outer s, or in no orbital, as between the atoms. Most metals' empty p shells aren't projected on, so their neighbours' counts and shares take in part of that weight.", "These states are calculated without spin–orbit coupling, which would split Ta 5d."], "caution": "The crystal's structure or ground state is in some doubt; see the notes after the results.", "structure": {"cell": {"a": 3.447, "b": 11.398, "c": 11.79}, "sites": [["Rh", "2a", 0, 0.0347, 0], ["Rh", "2a", 0, 0.2357, 0.498], ["Ta", "2a", 0, 0.5527, 1.001], ["Ta", "2a", 0, 0.7535, 0.4986], ["S", "2a", 0, 0.057, 0.3955], ["S", "2a", 0, 0.1907, 0.8635], ["S", "2a", 0, 0.3528, 0.1108], ["S", "2a", 0, 0.3907, 0.636], ["S", "2a", 0, 0.5535, 0.3899], ["S", "2a", 0, 0.7018, 0.8675], ["S", "2a", 0, 0.8563, 0.102], ["S", "2a", 0, 0.9039, 0.6311]], "relaxed_in": "r²SCAN+rVV10", "starting_structure": "a guess, made by putting other elements into another crystal's structure, and relaxing or resizing it with learned potentials"}, "values": {"filled_shells": {"Rh 4d": {"electrons_per_atom": 7.7, "centre_eV": -3.08, "lower_mark_eV": -5.4, "upper_mark_eV": -1.0}, "Ta 5d": {"electrons_per_atom": 3.6, "centre_eV": null, "lower_mark_eV": null, "upper_mark_eV": -1.3}, "S 3p": {"electrons_per_atom": 4.4, "centre_eV": -3.22, "lower_mark_eV": -5.6, "upper_mark_eV": -0.9}}, "shares_within_0.3_eV_of_the_valence_band_top_percent": {"S 3p": 74, "Rh 4d": 16, "Ta 5d": 7, "the rest": 2}, "shares_within_0.3_eV_of_the_conduction_band_bottom_percent": {"Ta 5d": 64, "S 3p": 25, "Rh 4d": 4, "the rest": 7}, "shares_of_the_highest_filled_state_percent": {"S 3p": 68, "Rh 4d": 21, "Ta 5d": 9, "the rest": 2}, "shares_of_the_lowest_empty_state_percent": {"Ta 5d": 65, "S 3p": 25, "Rh 4d": 4, "the rest": 7}}, "ground_state": {"method": "r²SCAN+rVV10", "program": "our DFT code", "energy_above_hull_meV_per_atom": 0, "magnetic_order": "none"}, "notes_on_the_results": {"notes": ["Part of Ta 5d lies far down, among the s bands, which pull its lower mark down to −10.5 eV, and can pull its centre too, which comes out at −4.02 eV, so neither is given as a value.", "The remaining notes are on the crystal's structure and ground state.", "At its size, the gap in r²SCAN+rVV10 is typically 20 to 40% too narrow, by our tests, and can be under half the real one."]}, "run_times": {"this_property": ["Our DFT code, r²SCAN+rVV10 single point with density of states (24 atoms, 81 k-points, 400-point k-mesh for the density of states): 95 s on 16 vCPUs (AMD EPYC)."]}}